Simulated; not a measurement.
{"material": "Pm-3m NiAl(110) on F-43m InSb(110)", "family": "metals on semiconductors and insulators", "design": {"substrate": "InSb", "film": "NiAl", "fit": 1}, "method": "One abrupt interface between two stoichiometric slabs in vacuum, at 0 K, with the film strained to the substrate. Indices are on the axes of each space group's standard setting. Each crystal was relaxed beforehand in r²SCAN+rVV10 in VASP. The learned potential PET-MAD ranked its faces and endings, and with D3 chose the arrangement, and but for magnetic metals and some other magnets set the film's thinning and inner displacements and each slab's far face, which DFT holds as they are. r²SCAN+rVV10 in our DFT code (PAW, 480 eV, dipole correction) relaxed up to 6 Å on each side of the interface, and the same atoms of each slab alone, for up to three pairs of endings. The values are those of the pair with the highest work of separation less the cost of its two cuts, which is the potential's less what the bare slabs gain in DFT. Band edges are those of the unstrained bulk crystals in HSE06, plus any spin–orbit shift from r²SCAN in VASP, lined up by the atoms' potentials in each slab's middle, and followed to the interface along any field there.", "check_against_measurements": {"summary": "The barriers were compared with published measurements on 249 pairs, whatever face was measured and with a pair's two barriers related by its measured gap, and were 0.45 eV off for electrons and 0.53 for holes (root mean square), with the largest misses on wide gaps. Their differences between two substrates under one metal beat predicting none, though for electrons only narrowly without the gaps of over 5 eV, but those between two metals on one substrate didn't: they were 0.44 eV off against 0.38, though 70% of those measured at 0.2 eV or more had the right sign. The works were compared with those of 62 pairs, mostly from liquid drops on ceramics or glass and then raised by 28% (the median by which the solid metals' calculated surface energies exceed their liquids' measured surface tensions), and were 0.76 J/m² too high on average, most of all on nitrides, SiC and diamond, and their differences were worse than predicting none (1.04 against 0.54 J/m²). The dipole is unchecked. Where two metals' barriers were calculated to differ by 0.65 eV or more, the measured difference was typically a third of that, so a ranking of metals is the calculation's, and may not hold in real contacts. The 25 electron barriers that were calculated at 0.6 eV or less, with 1.5 eV or more for holes, were 0.5 eV too low on average. About a fifth of the library was added after this comparison: most of its magnets, ordered alloys and semimetals, every crystal of over 24 atoms, and those with Pr, Nd or a noble gas. Eleven electron barriers with those metals, seven of them Cr's, were then 0.77 eV off, or 0.43 without Cr on BN, which was 2.2 eV too low. Three more were stopped unfinished.", "properties": {"electron barrier": {"bar": "missed, with an error in a change of substrate of 0.63 eV, against a bar of 0.40 and 1.31 for predicting no change", "least_change_taken_as_resolved": "0.65 eV"}, "hole barrier": {"bar": "missed, with an error in a change of substrate of 0.80 eV, against a bar of 0.40 and 1.71 for predicting no change", "least_change_taken_as_resolved": "0.8 eV"}}, "failed": {"a barrier's change between two metals on one substrate": "an error of 0.44 eV, against a bar of 0.40 and 0.38 for predicting no change", "work of separation": "an error in a change of 1.04 J/m², against a bar of 0.45 and 0.54 for predicting no change"}}, "known_limit": "Against measurements of liquid metals on crystals with a gap, this method's works of separation did worse than predicting no change. They are those of ideal, clean faces, and can be many times the measured ones, above all on diamond, SiC and nitrides. Our DFT code often warns that a k-mesh, which is shifted off Γ, lacks the crystal's symmetry. For 107 bulk crystals with that warning, the HSE06 gaps were within 0.1 eV of VASP's. Its effect on the slabs is untested.", "warnings": ["Nothing tests how far the two crystals would react in time, or whether this interface could be grown. Other faces, endings or oxygen contents can give very different values."], "caution": "Some of these results are doubtful; see the notes after them.", "substrate": {"formula": "InSb", "space_group": "F-43m", "lattice_lengths_A": [6.528, 6.528, 6.528], "face": "(110)", "cells_in_the_ending": 1, "outer_planes_before_relaxing": "InSb, InSb at 2.3 Å", "on_the_relaxed_bare_face": "each element's outermost atom lies at a depth of 0.0 Å for Sb and 0.8 Å for In", "hse06_gap_eV": 0.09, "r2scan_rvv10_gap_without_spin_orbit_coupling_eV": 0.09, "spin_orbit_coupling_included": true, "bare_ionisation_energy_eV": 4.59, "bare_electron_affinity_eV": 4.5}, "film": {"formula": "NiAl", "space_group": "Pm-3m", "lattice_lengths_A": [2.857, 2.857, 2.857], "face": "(110)", "cells_in_the_ending": 1, "outer_planes_before_relaxing": "NiAl, NiAl at 2.0 Å", "on_the_relaxed_bare_face": "each element's outermost atom lies at a depth of 0.0 Å for Al and 0.2 Å for Ni", "note": "The lattice lengths are the unstrained crystal's, and the bare levels the strained film's.", "bare_work_function_eV": 4.89}, "fit": "8 cells of NiAl(110) on 3 of InSb(110), with [1-10] along [1-1-2], in 90.4 Å² and 156 atoms; the film is strained by −1.1% and −1.1% in the plane and +0.7% along its normal", "values": {"electron_barrier_eV": -0.27, "hole_barrier_eV": 0.35, "work_of_separation_J_per_m2": 1.3, "shortest_distance_across_A": 2.59, "interface_dipole_eV": 0.65}, "standard_errors": {"electron_barrier_eV": 0.27, "hole_barrier_eV": 0.27, "interface_dipole_eV": 0.27}, "definitions": {"electron_barrier_eV": "The substrate's conduction edge less the Fermi level.", "hole_barrier_eV": "The Fermi level less the substrate's valence edge.", "work_of_separation_J_per_m2": "The energy to part the interface into two relaxed slabs, with the film still strained.", "shortest_distance_across_A": "The shortest distance between an atom of the substrate and one of the film.", "interface_dipole_eV": "How far joining raises the film's levels against the substrate's, from where a common vacuum level puts them.", "standard_errors": "Rough allowances for tied endings, a field in a slab, charge in r²SCAN's bands or a semimetal's gap on the k-mesh. They aren't statistical, and leave out the method's own error."}, "search": ["the learned potential PET-MAD, with D3's dispersion, relaxed 32 placings, and has a work of separation of 1.31 J/m² for this one", "InSb ends, before relaxing and in one cell of its face, in InSb, InSb at 2.3 Å", "NiAl ends, before relaxing and in one cell of its face, in NiAl, NiAl at 2.0 Å"], "other_endings": [], "bonding": "shortest distance across 2.59 Å (Ni–Sb, the film's atom first); contacts within 1.17 times their covalent radii and 0.7 Å of both atoms' shortest: Ni–Sb 5.5 per nm² at 2.59–2.80 Å, Ni–In 5.5 per nm² at 2.62–2.75 Å, Al–In 5.5 per nm² at 2.78–3.03 Å, Al–Sb 4.4 per nm² at 2.79–2.94 Å", "structure": {"cell_A": [[4.616, 6.528, 0.0], [-9.231, 6.528, 0.0], [0.0, 0.0, 48.0]], "symbols": "In Sb In Sb In Sb In Sb In Sb In Sb In Sb In Sb In Sb In Sb In Sb In Sb In Sb In Sb In Sb In Sb In Sb In Sb In Sb In Sb In Sb In Sb In Sb In Sb In Sb In Sb In Sb In Sb In Sb In Sb Ni Al Ni Al Ni Al Ni Al Ni Al Ni Al Ni Al Ni Al Ni Al Ni Al Ni Al Ni Al Ni Al Ni Al Ni Al Ni Al Ni Al Ni Al Ni Al Ni Al Ni Al Ni Al Ni Al Ni Al Ni Al Ni Al Ni Al Ni Al Ni Al Ni Al Ni Al Ni Al Ni Al Ni Al Ni Al Ni Al Ni Al Ni Al Ni Al Ni Al Ni Al Ni Al Ni Al Ni Al Ni Al Ni Al Ni Al Ni Al", "substrate_atoms": 60, "positions_from_the_learned_potential_A": [[-2.31, 10.26, 8.08], [-4.62, 11.63, 7.26], [-4.61, 6.47, 9.76], [-2.3, 8.11, 9.86], [-2.31, 9.79, 12.13], [-4.62, 11.42, 12.13], [-4.62, 6.53, 14.44], [-2.31, 8.16, 14.44], [-2.31, 9.79, 16.75], [-4.62, 11.42, 16.75], [-4.62, 6.53, 19.05], [-2.31, 8.16, 19.05], [-2.31, 9.79, 21.36], [-4.62, 11.42, 21.36], [-4.62, 6.53, 23.67], [-2.31, 8.16, 23.67], [-2.09, 9.99, 25.79], [-4.55, 11.33, 25.88], [-4.52, 7.01, 28.33], [-1.96, 8.49, 28.18], [2.3, 3.73, 8.08], [0.0, 5.1, 7.26], [-4.61, 13.0, 9.76], [-6.92, 8.11, 9.86], [2.31, 3.26, 12.13], [-0.0, 4.9, 12.13], [0.0, 0.0, 14.44], [-6.92, 8.16, 14.44], [-6.92, 9.79, 16.75], [-0.0, 4.9, 16.75], [0.0, 0.0, 19.05], [-6.92, 8.16, 19.05], [2.31, 3.26, 21.36], [-0.0, 4.9, 21.36], [0.0, 0.0, 23.67], [-6.92, 8.16, 23.67], [2.29, 3.33, 25.9], [-0.18, 4.65, 25.77], [-4.44, 12.48, 28.37], [-7.19, 8.48, 28.39], [-2.31, 3.73, 8.08], [-4.62, 5.1, 7.26], [0.01, 6.47, 9.76], [2.31, 8.11, 9.86], [-2.31, 3.26, 12.13], [-4.62, 4.9, 12.13], [0.0, 6.53, 14.44], [-2.31, 1.63, 14.44], [-2.31, 3.26, 16.75], [-4.62, 4.9, 16.75], [0.0, 6.53, 19.05], [2.31, 8.16, 19.05], [-2.31, 3.26, 21.36], [-4.62, 4.9, 21.36], [0.0, 6.53, 23.67], [-2.31, 1.63, 23.67], [-2.45, 2.98, 26.18], [-4.45, 5.11, 26.13], [-0.62, 5.82, 28.22], [2.11, 7.41, 28.34], [-0.04, 6.39, 40.59], [-2.35, 5.57, 40.74], [-1.2, 4.75, 38.6], [-1.2, 7.2, 38.65], [-0.04, 6.38, 36.62], [-2.35, 5.57, 36.61], [-1.19, 4.75, 34.59], [-1.2, 7.2, 34.6], [-0.02, 6.39, 32.59], [-2.35, 5.56, 32.59], [-1.2, 4.81, 30.55], [-1.2, 7.2, 30.64], [-2.35, 3.13, 40.59], [-0.04, 8.84, 40.74], [1.11, 8.02, 38.6], [-3.51, 3.94, 38.65], [-2.35, 3.12, 36.62], [-0.05, 8.83, 36.61], [1.1, 8.01, 34.59], [-3.5, 3.93, 34.59], [-2.35, 3.14, 32.55], [-0.05, 8.84, 32.56], [1.15, 8.06, 30.63], [-3.51, 3.95, 30.46], [-2.35, 8.02, 40.59], [-4.66, 7.21, 40.74], [-3.51, 6.39, 38.6], [-3.51, 8.83, 38.65], [-2.35, 8.02, 36.62], [-4.66, 7.2, 36.61], [-3.5, 6.39, 34.61], [-3.52, 8.84, 34.59], [-2.38, 8.01, 32.59], [-4.67, 7.19, 32.59], [-3.55, 6.35, 30.67], [-3.52, 8.86, 30.54], [-4.66, 4.76, 40.59], [-2.35, 10.47, 40.74], [-1.2, 9.65, 38.6], [-5.82, 5.57, 38.65], [-4.66, 4.75, 36.62], [-2.35, 10.46, 36.61], [-1.2, 9.65, 34.58], [-5.81, 5.56, 34.6], [-4.67, 4.72, 32.6], [-2.36, 10.45, 32.55], [-1.22, 9.61, 30.5], [-5.83, 5.5, 30.53], [-4.66, 9.65, 40.59], [-6.97, 8.84, 40.74], [-5.82, 8.02, 38.6], [-5.82, 10.47, 38.65], [-4.66, 9.65, 36.62], [-6.97, 8.83, 36.61], [-5.82, 8.02, 34.59], [-5.82, 10.46, 34.59], [-4.68, 9.65, 32.55], [-6.96, 8.83, 32.57], [-5.76, 7.97, 30.55], [-5.81, 10.46, 30.48], [-6.97, 6.39, 40.59], [-4.66, 12.1, 40.74], [-3.51, 11.28, 38.6], [-8.12, 7.2, 38.65], [-6.97, 6.38, 36.62], [-4.66, 12.1, 36.61], [-3.51, 11.28, 34.59], [-8.13, 7.2, 34.59], [-6.95, 6.37, 32.59], [-4.67, 12.1, 32.59], [-3.54, 11.31, 30.59], [-8.11, 7.19, 30.66], [2.27, 4.76, 40.59], [-0.04, 3.94, 40.74], [1.11, 3.12, 38.6], [1.11, 5.57, 38.65], [2.26, 4.75, 36.62], [-0.05, 3.94, 36.61], [1.1, 3.12, 34.59], [1.12, 5.56, 34.59], [2.27, 4.74, 32.54], [-0.04, 3.95, 32.55], [1.14, 3.12, 30.56], [1.11, 5.56, 30.56], [-0.04, 1.49, 40.59], [2.26, 7.21, 40.74], [3.42, 6.39, 38.6], [-1.2, 2.31, 38.65], [-0.04, 1.49, 36.62], [2.26, 7.2, 36.61], [3.42, 6.39, 34.59], [-1.2, 2.31, 34.59], [-0.06, 1.51, 32.55], [2.27, 7.21, 32.58], [3.42, 6.4, 30.57], [-1.19, 2.38, 30.47]], "relaxed_positions_A": [[-2.31, 10.26, 8.08], [-4.62, 11.63, 7.26], [-4.61, 6.47, 9.76], [-2.3, 8.11, 9.86], [-2.31, 9.79, 12.13], [-4.62, 11.42, 12.13], [-4.62, 6.53, 14.44], [-2.31, 8.16, 14.44], [-2.31, 9.79, 16.75], [-4.62, 11.42, 16.75], [-4.62, 6.53, 19.05], [-2.31, 8.16, 19.05], [-2.31, 9.79, 21.36], [-4.62, 11.42, 21.36], [-4.62, 6.53, 23.67], [-2.31, 8.16, 23.67], [-2.09, 9.99, 25.79], [-4.56, 11.33, 25.87], [-4.52, 7.02, 28.33], [-1.95, 8.46, 28.15], [2.3, 3.73, 8.08], [0.0, 5.1, 7.26], [-4.61, 13.0, 9.76], [-6.92, 8.11, 9.86], [2.31, 3.26, 12.13], [0.0, 4.9, 12.13], [0.0, 0.0, 14.44], [-6.92, 8.16, 14.44], [-6.92, 9.79, 16.75], [0.0, 4.9, 16.75], [0.0, 0.0, 19.05], [-6.92, 8.16, 19.05], [2.31, 3.26, 21.36], [0.0, 4.9, 21.36], [0.0, 0.0, 23.67], [-6.92, 8.16, 23.67], [2.27, 3.34, 25.91], [-0.2, 4.62, 25.73], [-4.43, 12.48, 28.37], [-7.17, 8.46, 28.36], [-2.31, 3.73, 8.08], [-4.62, 5.1, 7.26], [0.01, 6.47, 9.76], [2.31, 8.11, 9.86], [-2.31, 3.26, 12.13], [-4.62, 4.9, 12.13], [0.0, 6.53, 14.44], [-2.31, 1.63, 14.44], [-2.31, 3.26, 16.75], [-4.62, 4.9, 16.75], [0.0, 6.53, 19.05], [2.31, 8.16, 19.05], [-2.31, 3.26, 21.36], [-4.62, 4.9, 21.36], [0.0, 6.53, 23.67], [-2.31, 1.63, 23.67], [-2.49, 2.96, 26.21], [-4.47, 5.12, 26.13], [-0.61, 5.79, 28.21], [2.12, 7.38, 28.31], [-0.04, 6.39, 40.63], [-2.35, 5.57, 40.78], [-1.2, 4.75, 38.64], [-1.2, 7.2, 38.69], [-0.04, 6.38, 36.66], [-2.35, 5.57, 36.65], [-1.19, 4.74, 34.61], [-1.2, 7.2, 34.61], [-0.02, 6.38, 32.58], [-2.35, 5.56, 32.6], [-1.19, 4.8, 30.56], [-1.2, 7.19, 30.63], [-2.35, 3.12, 40.63], [-0.04, 8.83, 40.78], [1.11, 8.01, 38.64], [-3.51, 3.94, 38.69], [-2.35, 3.12, 36.66], [-0.05, 8.83, 36.65], [1.1, 8.0, 34.63], [-3.5, 3.93, 34.61], [-2.35, 3.14, 32.54], [-0.05, 8.84, 32.56], [1.16, 8.03, 30.63], [-3.52, 3.94, 30.46], [-2.35, 8.02, 40.63], [-4.66, 7.2, 40.78], [-3.51, 6.38, 38.64], [-3.51, 8.83, 38.69], [-2.35, 8.01, 36.66], [-4.66, 7.2, 36.65], [-3.49, 6.4, 34.65], [-3.51, 8.85, 34.61], [-2.38, 8.01, 32.58], [-4.67, 7.19, 32.61], [-3.56, 6.35, 30.68], [-3.52, 8.85, 30.53], [-4.66, 4.75, 40.63], [-2.35, 10.47, 40.78], [-1.2, 9.65, 38.64], [-5.81, 5.57, 38.69], [-4.66, 4.75, 36.66], [-2.35, 10.46, 36.65], [-1.19, 9.66, 34.6], [-5.81, 5.57, 34.62], [-4.66, 4.73, 32.6], [-2.35, 10.44, 32.55], [-1.23, 9.59, 30.48], [-5.83, 5.49, 30.52], [-4.66, 9.65, 40.63], [-6.97, 8.83, 40.78], [-5.81, 8.01, 38.64], [-5.81, 10.46, 38.69], [-4.66, 9.65, 36.66], [-6.97, 8.83, 36.65], [-5.82, 8.02, 34.63], [-5.82, 10.46, 34.61], [-4.68, 9.66, 32.52], [-6.97, 8.83, 32.59], [-5.79, 7.99, 30.58], [-5.81, 10.46, 30.45], [-6.97, 6.39, 40.63], [-4.66, 12.1, 40.78], [-3.51, 11.28, 38.64], [-8.12, 7.2, 38.69], [-6.97, 6.38, 36.66], [-4.66, 12.09, 36.65], [-3.5, 11.29, 34.62], [-8.13, 7.2, 34.61], [-6.94, 6.36, 32.58], [-4.66, 12.1, 32.61], [-3.56, 11.31, 30.6], [-8.1, 7.19, 30.67], [2.27, 4.75, 40.63], [-0.04, 3.94, 40.78], [1.11, 3.12, 38.64], [1.11, 5.57, 38.69], [2.26, 4.75, 36.66], [-0.05, 3.93, 36.65], [1.1, 3.11, 34.62], [1.12, 5.56, 34.61], [2.28, 4.74, 32.53], [-0.04, 3.94, 32.56], [1.16, 3.1, 30.56], [1.11, 5.55, 30.54], [-0.04, 1.49, 40.63], [2.26, 7.2, 40.78], [3.42, 6.38, 38.64], [-1.2, 2.3, 38.69], [-0.04, 1.49, 36.66], [2.26, 7.2, 36.65], [3.42, 6.38, 34.62], [-1.21, 2.3, 34.6], [-0.08, 1.52, 32.54], [2.27, 7.21, 32.6], [3.42, 6.4, 30.59], [-1.18, 2.38, 30.45]], "largest_force_eV_per_A": 0.009}, "notes_on_the_results": {"warnings": ["r²SCAN inverts InSb's bands, at least with spin–orbit coupling, so its shifts are those of its p and s levels at Γ, which were told apart once beforehand. Its edges are less sure for that.", "The Fermi level has reached r²SCAN's own conduction band, whose carriers hold it back, so the barriers are less sure. The edges are read just behind the relaxed atoms.", "A negative barrier's size isn't reliable, since the edges were corrected after the charge had settled, and the k-mesh misses the band's extremum. It means that there is little or no barrier, and that the other is about the gap."]}, "run_times": ["structure search with the learned potential PET-MAD and D3 (156 atoms): 123 s on 16 vCPUs (AMD EPYC).", "r²SCAN+rVV10 potentials and edges of a bulk crystal in our DFT code (2 atoms): 5 s on 16 vCPUs (AMD EPYC).", "HSE06 band edges of a bulk crystal in our DFT code (2 atoms): 6 s on 16 vCPUs (AMD EPYC).", "r²SCAN+rVV10 relaxation of a slab in our DFT code, 3 runs (60 to 156 atoms): 58 to 423 s each on 16 vCPUs (AMD EPYC, Intel Xeon).", "r²SCAN+rVV10 single point of a slab in our DFT code, 3 runs (60 to 156 atoms): 43 to 709 s each on 16 vCPUs (AMD EPYC, Intel Xeon)."]}